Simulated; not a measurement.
{"title": "Ordered monolayers of R–SH (R = 11-hydroxyundecyl) on bare GaN(10-10)", "method": "Plane-wave PAW DFT in VASP 6.6.1, at 0 K with no vibrations. rev-vdW-DF2 relaxed the structures, and r²SCAN+rVV10, optB88-vdW and BEEF-vdW are single points on those. The three vdW-DFs use VASP's recommended PAW datasets at 500 eV, and r²SCAN+rVV10 harder ones at 600 eV. The single points have real-space projectors, a dipole correction and on a metal a finer mesh of k-points than the relaxations. Smearing is Gaussian, of 0.15 eV on a metal and otherwise 0.03, and energies are extrapolated to none. At each density, rigid molecules with extended chains were packed from random starts, the learned potential PET-MAD-S with D3 relaxed and varied the best of those, and DFT relaxed the lowest few. The free molecule is the lowest of up to four conformers, with its chain extended. A second search on the potential began from the lowest arrangements of the heads and their protons that it had found with ethyl tails.", "known_errors": "This kind of calculation missed our marks against measured monolayers, each of which was compared at its measured density, or else at the one with the lowest energy per molecule. For 33 layers the change of work function was off by 0.5 to 0.6 eV (69 to 87%, by the functional), mostly too negative, which is about as poor as guessing one value. Only 8 of those were measured from a clean face, and there rev-vdW-DF2 was off by 0.4 eV (56%). The tilts of 22 were off by 23° (109%), mostly too large. The thicknesses of 13 were off by 18%, and the densities of 18 by 19%, both mostly too small. The energies are unchecked. A second, harder search of 55 random layers found a packing over 0.1 eV lower for 3 of them, by up to 0.3 eV (16%). It moved their changes of work function, which depend strongly on the packing, by about 0.14 eV (12%) on average, and by up to 1.6 eV. Finer k-points moved 16 layers' energies by at most 0.02 eV (0.3% on average). The layer is a perfect crystal with at most three molecules in its cell, on a flat face. So small a cell can space the heads unevenly, which overstates a layer's crowding. A real layer has disordered chains, domains and pinholes, and may rebuild the face, as thiolates do on Cu, Ag and Au by binding adatoms. The search started from the stated form of the head, with acidic protons free to move, so another form may be lower. No barrier to forming the layer, or to its falling apart, was calculated. The energies leave out the entropy that a gas loses on binding, and any solvent, so they don't by themselves say which density forms. ", "face": {"name": "bare GaN(10-10)", "made": "The slab was cut from the bulk crystal, with 4 bilayers and a bare, relaxed back. The lowest 2 are held. It keeps the lattice constants of r²SCAN+rVV10, and was relaxed again in each layer's own cell."}, "molecule": {"formula": "C₁₁H₂₄OS", "smiles": "SCCCCCCCCCCCO", "R": "11-hydroxyundecyl"}, "equation": "R–SH → RS* + H*", "notation": "* marks what is on the face, and a negative energy is downhill from the clean face and the gas. The H* is on one of the face's anions. A tilt is from the face's normal, and the thickness runs from the clean face's highest atom to each molecule's highest, both other than H, and is averaged over the cell's molecules. The change of work function is that of the vacuum level over the face, against that under the slab. It leaves out band bending.", "layers": [{"molecules_per_nm²": 4.06, "area_per_molecule_Å²": 24.7, "molecules_in_the_cell": 2, "k_points": "2×3", "energy_of_the_equation_per_molecule_eV": {"rev-vdW-DF2": -3.68, "r²SCAN+rVV10": -3.91, "optB88-vdW": -4.15, "BEEF-vdW": -3.19}, "energy_per_area_in_rev-vdW-DF2_eV_per_nm²": -14.9, "change_of_work_function_eV": {"rev-vdW-DF2": -0.99, "r²SCAN+rVV10": -0.94, "optB88-vdW": -0.98, "BEEF-vdW": -0.85}, "tilt_of_each_tail_degrees": [46, 46], "thickness_Å": 12.4, "gauche_bonds_within_the_cell's_tails": 0, "each_molecule's_bonds_to_the_face_Å": ["S–Ga 2.26", "S–Ga 2.38, S–Ga 2.64"], "packings_relaxed_with_the_potential": 447, "DFT's_other_packings_above_it_eV_per_molecule": [0.02, 0.03]}, {"molecules_per_nm²": 3.04, "area_per_molecule_Å²": 32.9, "molecules_in_the_cell": 1, "k_points": "3×3", "energy_of_the_equation_per_molecule_eV": {"rev-vdW-DF2": -3.62, "r²SCAN+rVV10": -3.86, "optB88-vdW": -4.08, "BEEF-vdW": -3.22}, "energy_per_area_in_rev-vdW-DF2_eV_per_nm²": -11.0, "change_of_work_function_eV": {"rev-vdW-DF2": -0.57, "r²SCAN+rVV10": -0.5, "optB88-vdW": -0.55, "BEEF-vdW": -0.44}, "tilt_of_each_tail_degrees": [58], "thickness_Å": 9.7, "gauche_bonds_within_the_cell's_tails": 0, "each_molecule's_bonds_to_the_face_Å": ["S–Ga 2.25"], "packings_relaxed_with_the_potential": 231, "DFT's_other_packings_above_it_eV_per_molecule": [0.04, 0.1]}, {"molecules_per_nm²": 2.43, "area_per_molecule_Å²": 41.1, "molecules_in_the_cell": 2, "k_points": "2×2", "energy_of_the_equation_per_molecule_eV": {"rev-vdW-DF2": -3.56, "r²SCAN+rVV10": -3.78, "optB88-vdW": -3.99, "BEEF-vdW": -3.2}, "energy_per_area_in_rev-vdW-DF2_eV_per_nm²": -8.7, "change_of_work_function_eV": {"rev-vdW-DF2": -0.16, "r²SCAN+rVV10": -0.1, "optB88-vdW": -0.15, "BEEF-vdW": -0.07}, "tilt_of_each_tail_degrees": [63, 63], "thickness_Å": 9.0, "gauche_bonds_within_the_cell's_tails": 0, "each_molecule's_bonds_to_the_face_Å": ["S–Ga 2.32", "S–Ga 2.27"], "packings_relaxed_with_the_potential": 453, "DFT's_other_packings_above_it_eV_per_molecule": [0.02, 0.08]}], "between_the_densities": {"molecules_per_nm²_with_the_lowest_energy_per_molecule": {"rev-vdW-DF2": 4.06, "r²SCAN+rVV10": 4.06, "optB88-vdW": 4.06, "BEEF-vdW": 3.04}, "one_density_is_within_0.05_eV_of_the_lowest_in_every_method": true, "energy_of_each_added_molecule_eV": {"from 2.43 to 3.04 per nm²": {"rev-vdW-DF2": -3.9, "r²SCAN+rVV10": -4.1, "optB88-vdW": -4.5, "BEEF-vdW": -3.3}, "from 3.04 to 4.06 per nm²": {"rev-vdW-DF2": -3.8, "r²SCAN+rVV10": -4.1, "optB88-vdW": -4.4, "BEEF-vdW": -3.1}}, "note": "An added molecule's energy is a small difference between two layers, which magnifies their errors several times."}, "structure_of_one_layer": {"molecules_per_nm²": 4.06, "cell_Å": [[8.376, 4.547, 0.0], [-2.469, 4.547, 0.0], [0.0, 0.0, 48.0]], "atoms_Å": ["Ga 4.11 2.42 1.25 held", "N 3.26 3.99 1.00 held", "Ga 4.36 5.29 1.80 held", "N 3.43 7.00 1.88 held", "Ga 5.57 3.05 3.78 held", "N 4.65 4.75 3.73 held", "Ga 5.75 6.06 4.62 held", "N 4.81 7.78 4.65 held", "Ga 4.52 8.35 6.52", "N 6.04 5.52 6.53", "Ga -1.23 2.28 7.47", "N -2.18 4.00 7.46", "Ga -2.40 4.58 9.35", "N -0.91 1.73 9.37", "Ga 0.21 3.15 10.14", "N -0.74 4.75 10.23", "Ga 6.90 3.93 1.25 held", "N 6.05 5.51 1.00 held", "Ga -1.23 2.26 1.80 held", "N -2.16 3.97 1.88 held", "Ga -0.01 0.02 3.78 held", "N -0.94 1.72 3.73 held", "Ga 0.16 3.03 4.62 held", "N -0.77 4.75 4.65 held", "Ga -1.08 5.30 6.51", "N 0.44 2.46 6.48", "Ga 1.56 3.79 7.35", "N 0.64 5.51 7.40", "Ga 0.27 6.03 9.27", "N 1.88 3.22 9.15", "Ga 2.87 4.51 10.20", "N 2.02 6.26 10.16", "Ga 1.32 0.90 1.25 held", "N 0.46 2.48 1.00 held", "Ga 1.56 3.78 1.80 held", "N 0.64 5.49 1.88 held", "Ga 2.78 1.54 3.78 held", "N 1.86 3.24 3.73 held", "Ga 2.95 4.55 4.62 held", "N 2.02 6.26 4.65 held", "Ga 1.72 6.83 6.50", "N 3.27 4.01 6.48", "Ga 4.34 5.30 7.45", "N 3.41 7.03 7.45", "Ga 3.11 7.60 9.28", "N 4.62 4.74 9.35", "Ga 5.75 6.05 10.29", "N 4.83 7.77 10.18", "S -5.00 5.38 12.45", "C -4.26 6.88 13.21", "C -5.16 7.48 14.29", "C -4.53 8.73 14.91", "C -5.39 9.37 15.99", "C -4.73 10.60 16.62", "C -5.58 11.24 17.71", "C -4.93 12.45 18.39", "C -5.82 13.04 19.47", "C -5.23 14.24 20.21", "C -6.22 14.77 21.25", "C -5.73 15.96 22.05", "O -6.84 16.37 22.89", "H -3.28 6.59 13.63", "H -4.06 7.64 12.43", "H -5.36 6.73 15.07", "H -6.13 7.75 13.84", "H -3.54 8.47 15.35", "H -4.32 9.46 14.11", "H -6.37 9.65 15.56", "H -5.61 8.63 16.78", "H -4.51 11.35 15.84", "H -3.75 10.31 17.04", "H -5.81 10.48 18.48", "H -6.56 11.54 17.29", "H -4.69 13.21 17.63", "H -3.96 12.15 18.83", "H -6.79 13.35 19.01", "H -6.08 12.26 20.21", "H -4.97 15.04 19.49", "H -4.28 13.95 20.70", "H -6.47 13.95 21.95", "H -7.15 15.06 20.75", "H -5.43 16.78 21.38", "H -4.85 15.69 22.67", "H -6.54 17.08 23.49", "S 1.96 3.40 12.10", "C 1.17 4.62 13.23", "C 2.08 5.64 13.91", "C 1.28 6.32 15.03", "C 1.99 7.50 15.71", "C 1.14 8.10 16.83", "C 1.76 9.32 17.50", "C 0.91 9.91 18.62", "C 1.53 11.16 19.25", "C 0.72 11.79 20.38", "C 1.38 13.07 20.89", "C 0.61 13.75 22.02", "O 1.03 15.11 22.26", "H 0.36 5.12 12.66", "H 0.69 3.98 13.99", "H 2.43 6.39 13.19", "H 2.98 5.15 14.31", "H 0.32 6.67 14.62", "H 1.03 5.56 15.80", "H 2.97 7.17 16.12", "H 2.22 8.27 14.95", "H 0.94 7.33 17.59", "H 0.15 8.38 16.42", "H 1.95 10.10 16.73", "H 2.76 9.06 17.90", "H 0.75 9.14 19.40", "H -0.10 10.16 18.23", "H 2.55 10.93 19.62", "H 1.68 11.92 18.45", "H 0.63 11.06 21.21", "H -0.31 12.00 20.03", "H 1.46 13.79 20.05", "H 2.40 12.84 21.23", "H 0.69 13.15 22.95", "H -0.46 13.83 21.76", "H 1.96 15.13 22.56", "H 4.65 8.11 11.14", "H 1.82 6.54 11.13"]}, "run_times": ["rev-vdW-DF2 relaxation of a molecule in VASP, with the learned potential PET-MAD-S choosing the steps, 4 runs (37 atoms): 345 to 493 s each on 32 vCPUs (AMD EPYC, Intel Xeon).", "single points of a molecule in VASP, in rev-vdW-DF2, optB88-vdW, BEEF-vdW (37 atoms): 361 s on 32 vCPUs (AMD EPYC).", "single points of a molecule in VASP, in r²SCAN+rVV10 (37 atoms): 386 s on 32 vCPUs (Intel Xeon).", "search over packings with the learned potential PET-MAD-S and D3, 12 runs (66 to 154 atoms): 314 to 1,334 s each on 32 vCPUs (AMD EPYC, Intel Xeon).", "rev-vdW-DF2 relaxation in VASP, with the learned potential PET-MAD-S choosing the steps, 12 runs (69 to 154 atoms): 268 to 2,255 s each on 32 vCPUs (AMD EPYC, Intel Xeon).", "rev-vdW-DF2 relaxation in VASP, with the learned potential PET-MAD-S choosing the steps, 4 runs (32 to 48 atoms): 432 to 798 s each on 16 vCPUs (AMD EPYC, Intel Xeon).", "single points in VASP, in rev-vdW-DF2, optB88-vdW, BEEF-vdW, 4 runs (69 to 154 atoms): 631 to 3,903 s each on 32 vCPUs (AMD EPYC).", "single points in VASP, in r²SCAN+rVV10, 6 runs (32 to 154 atoms): 1,392 to 7,572 s each on 32 vCPUs (AMD EPYC, Intel Xeon).", "single points in VASP, in rev-vdW-DF2, with spin, 3 runs (69 to 154 atoms): 435 to 1,225 s each on 32 vCPUs (AMD EPYC, Intel Xeon).", "single points in VASP, in rev-vdW-DF2, optB88-vdW, BEEF-vdW, 2 runs (32 to 48 atoms): 788 to 1,422 s each on 16 vCPUs (Intel Xeon).", "search over packings with the learned potential PET-MAD-S and D3, 6 runs (41 to 69 atoms): 248 to 467 s each on 16 vCPUs (AMD EPYC)."]}